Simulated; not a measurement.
{"formula": "HfNb3O6", "space_group": "R-3", "property": "effective masses", "method": {"name": "r²SCAN without spin–orbit coupling or phonons, as the bare bands' conductivity masses, averaged over each edge's carriers at 300 K", "program": "The DFT code and BoltzTraP2 26.3.1", "known_error": "We have no test on bands as narrow as its electrons', whose masses depend strongly on the functional, and whose real carriers often hop as small polarons, while in our tests the holes' masses of nine semiconductors were 13% off HSE06's."}, "notes": ["A carrier's mass is the harmonic mean over directions.", "The distance to the next band is the least at one k-point, among the states within 0.1 eV of the edge.", "Coordinates of k are in the reciprocal axes of the conventional cell.", "The remaining notes are on the crystal's structure and ground state.", "The gap in r²SCAN is typically 20 to 30% too narrow, by our tests."], "values": {"electron_mass_mₑ": 5.4, "electron_masses_by_direction_mₑ": {"in the ab plane": 5.6, "along c": 5.1}, "electron_density_of_states_mass_mₑ": 11, "effective_density_of_conduction_states_at_300_K_per_cm3": 8.7e+20, "conduction_bottom_at": "zone-boundary point k = (0, 0.5, 1)", "distance_to_the_next_conduction_band_eV": 0.78, "hole_mass_mₑ": 2.8, "hole_masses_by_direction_mₑ": {"in the ab plane": 2.3, "along c": 5.1}, "hole_density_of_states_mass_mₑ": 3.0, "effective_density_of_valence_states_at_300_K_per_cm3": 1.3e+20, "valence_top_at": "Γ", "distance_to_the_next_valence_band_eV": 0.35}, "structure": {"cell": {"a": 8.152, "c": 14.552}, "sites": [["Hf", "6c", 0, 0, 0.2246], ["Nb", "18f", 0.0212, 0.21, 0.4226], ["O", "18f", 0.0222, 0.204, 0.6726], ["O", "18f", 0.0818, 0.5044, 0.8305]], "relaxed_in": "r²SCAN", "starting_structure": "a guess, made by putting other elements into another crystal's structure, and relaxing or resizing it with learned potentials"}, "ground_state": {"method": "r²SCAN", "program": "dft", "energy_above_hull_meV_per_atom": 0, "magnetic_order": "none"}, "run_times": {"this_property": ["r²SCAN single point with band energies, 5 runs (20 atoms, 50 k-points): from 9 s (bands at 32 k-points) to 45 s (bands at 320 k-points) on 16 vCPUs, summing to 1.7 min.", "BoltzTraP2, band interpolation and Boltzmann transport (20 atoms, 4 bands, 343 irreducible k-points): 3 s on 4 vCPUs (AMD EPYC).", "Together these used 28 vCPU-minutes."]}}